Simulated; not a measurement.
{"material": "Ia-3 Sc₂O₃(100) on P4/mmm K₂PdCl₄(001)", "family": "junctions of semiconductors and insulators", "design": {"substrate": "K2PdCl4", "film": "Sc2O3", "fit": 1}, "method": "One abrupt interface between two stoichiometric slabs in vacuum, at 0 K, with the film strained to the substrate. Indices are on the axes of each space group's standard setting. Each crystal was relaxed beforehand in r²SCAN+rVV10 in VASP. The learned potential PET-MAD ranked its faces and endings, and with D3 chose the arrangement, and but for magnetic metals and some other magnets set the film's thinning and inner displacements and each slab's far face, which DFT holds as they are. r²SCAN+rVV10 in our DFT code (PAW, 480 eV, dipole correction) relaxed up to 6 Å on each side of the interface, and the same atoms of each slab alone, for up to three pairs of endings. The values are those of the pair with the highest work of separation less the cost of its two cuts, which is the potential's less what the bare slabs gain in DFT. Band edges are those of the unstrained bulk crystals in HSE06, plus any spin–orbit shift from r²SCAN in VASP, lined up by the atoms' potentials in each slab's middle, and followed to the interface along any field there.", "check_against_measurements": {"summary": "The valence offsets were compared with published measurements on 103 pairs, whatever face was measured, and the conduction offsets on 40, many of them derived from measured gaps. They were 0.91 and 0.93 eV off (root mean square). Half of the valence offsets were within 0.38 eV, but 19 missed by over 1 eV, and the worst by 3.9 eV. Sorted afterwards, those with a face that is said to be made neutral by a partly filled plane, or with a warning of a field, did no better than predicting no change, and those with a gap of over 6 eV were about 1.2 eV off. The work and the dipole are unchecked. About a fifth of the library was added after this comparison: most of its magnets, ordered alloys and semimetals, every crystal of over 24 atoms, and those with Pr, Nd or a noble gas.", "properties": {"valence offset": {"bar": "missed, with a mean error in a change of 0.92 eV, against a bar of 0.35 and 1.76 for predicting no change", "least_change_taken_as_resolved": "0.95 eV"}, "conduction offset": {"bar": "missed, with a mean error in a change of 0.70 eV, against a bar of 0.35 and 1.42 for predicting no change", "least_change_taken_as_resolved": "0.95 eV"}}}, "warnings": ["Only those faces of Sc₂O₃ that have small cells were tried, so it may have one of lower energy.", "Nothing tests how far the two crystals would react in time, or whether this interface could be grown. Other faces, endings or oxygen contents can give very different values."], "caution": "Some of these results are doubtful; see the notes after them.", "substrate": {"formula": "K2PdCl4", "space_group": "P4/mmm", "lattice_lengths_A": [7.004, 7.004, 4.011], "face": "(001)", "cells_in_the_ending": 1, "outer_planes_before_relaxing": "K, PdCl₄ at 2.0 Å (the cut goes through a plane of K₂, and leaves it partly filled, with K)", "on_the_relaxed_bare_face": "each element's outermost atom lies at a depth of 0.0 Å for K, 1.6 Å for Cl and 1.7 Å for Pd", "hse06_gap_eV": 3.05, "r2scan_rvv10_gap_without_spin_orbit_coupling_eV": 1.65, "spin_orbit_coupling_included": true, "bare_ionisation_energy_eV": 5.07, "bare_electron_affinity_eV": 2.02}, "film": {"formula": "Sc2O3", "space_group": "Ia-3", "lattice_lengths_A": [9.841, 9.841, 9.841], "face": "(100)", "cells_in_the_ending": 1, "outer_planes_before_relaxing": "O, Sc₂ at 1.2 Å, Sc₂ at 1.5 Å, O₇ at 2.3 Å (the cut goes through a plane of O₈, and leaves it partly filled, with O)", "on_the_relaxed_bare_face": "each element's outermost atom lies at a depth of 0.0 Å for O and 1.2 Å for Sc", "note": "The lattice lengths are the unstrained crystal's, and the bare levels the strained film's.", "hse06_gap_eV": 5.69, "r2scan_rvv10_gap_without_spin_orbit_coupling_eV": 4.42, "spin_orbit_coupling_included": false, "bare_ionisation_energy_eV": 6.28, "bare_electron_affinity_eV": 0.59}, "fit": "1 cell of Sc₂O₃(100) on 2 of K₂PdCl₄(001), with [010] along [110], in 98.1 Å² and 230 atoms; the film is strained by +0.7% and +0.7% in the plane and −0.5% along its normal", "values": {"valence_offset_eV": 0.37, "conduction_offset_eV": 3.01, "work_of_separation_J_per_m2": 0.93, "shortest_distance_across_A": 2.45, "interface_dipole_eV": 1.58, "alignment": "staggered (type II), with the lower conduction edge in K₂PdCl₄ and the higher valence edge in Sc₂O₃"}, "standard_errors": {}, "definitions": {"valence_offset_eV": "The film's valence edge less the substrate's.", "conduction_offset_eV": "The film's conduction edge less the substrate's.", "work_of_separation_J_per_m2": "The energy to part the interface into two relaxed slabs, with the film still strained.", "shortest_distance_across_A": "The shortest distance between an atom of the substrate and one of the film.", "interface_dipole_eV": "How far joining raises the film's levels against the substrate's, from where a common vacuum level puts them."}, "search": ["the learned potential PET-MAD, with D3's dispersion, relaxed 32 placings of 2 pairs of endings, and has a work of separation of 1.12 J/m² for this one", "K₂PdCl₄ ends, before relaxing and in one cell of its face, in K, PdCl₄ at 2.0 Å (the cut goes through a plane of K₂, and leaves it partly filled, with K)", "Sc₂O₃ ends, before relaxing and in one cell of its face, in O, Sc₂ at 1.2 Å, Sc₂ at 1.5 Å, O₇ at 2.3 Å (the cut goes through a plane of O₈, and leaves it partly filled, with O)"], "other_endings": ["in the same DFT with Sc₂O₃ ending in O₂, Sc₂ at 1.2 Å, Sc₂ at 1.5 Å, O₆ at 2.3 Å (the cut goes through a plane of O₈, and leaves it partly filled, with O₂), which ranks 0.09 J/m² behind: valence offset −0.69 eV, conduction offset +1.94 eV, dipole +2.16 eV and work of separation 0.73 J/m², with a bare ionisation energy of 7.93 eV for Sc₂O₃ and O–K nearest across (its joined cell's furthest atom, of Cl, moved 0.87 Å)"], "bonding": "shortest distance across 2.45 Å (O–K, the film's atom first); contacts within 1.17 times their covalent radii and 0.7 Å of both atoms' shortest: O–K 6.1 per nm² at 2.45–2.97 Å, Sc–Cl 6.1 per nm² at 2.70–3.09 Å, Sc–Pd 3.1 per nm² at 3.24–3.60 Å", "structure": {"cell_A": [[7.004, 7.004, 0.0], [-7.004, 7.004, 0.0], [0.0, 0.0, 53.76]], "symbols": "K Pd Cl Cl Cl Cl K K Pd Cl Cl Cl Cl K K Pd Cl Cl Cl Cl K K Pd Cl Cl Cl Cl K K Pd Cl Cl Cl Cl K K Pd Cl Cl Cl Cl K K Pd Cl Cl Cl Cl K K Pd Cl Cl Cl Cl K K Pd Cl Cl Cl Cl K K Pd Cl Cl Cl Cl K O Sc Sc Sc Sc O O O O O O O O O O O Sc Sc Sc Sc Sc Sc Sc Sc O O O O O O O O O O O O Sc Sc Sc Sc Sc Sc Sc Sc O O O O O O O O O O O O Sc Sc Sc Sc Sc Sc Sc Sc O O O O O O O O O O O O Sc Sc Sc Sc Sc Sc Sc Sc O O O O O O O O O O O O Sc Sc Sc Sc Sc Sc Sc Sc O O O O O O O O O O O O Sc Sc Sc Sc Sc Sc Sc Sc O O O O O O O O O O O O Sc Sc Sc Sc Sc Sc Sc Sc O O O O O O O O O O O Sc Sc Sc Sc O", "substrate_atoms": 70, "positions_from_the_learned_potential_A": [[0.01, 3.5, 6.63], [-0.0, 14.01, 8.37], [5.36, 5.36, 8.33], [-5.37, 8.64, 8.34], [1.64, 5.36, 8.34], [-1.65, 8.63, 8.32], [-0.0, 3.5, 10.4], [-3.5, 7.01, 10.3], [0.0, 0.0, 12.37], [5.37, 5.37, 12.37], [1.64, 1.64, 12.37], [1.64, 5.37, 12.37], [-1.64, 8.64, 12.37], [0.0, 3.5, 14.37], [-3.5, 7.0, 14.37], [0.0, 0.0, 16.38], [5.37, 5.37, 16.38], [1.64, 1.64, 16.38], [1.64, 5.37, 16.38], [-1.64, 8.64, 16.38], [0.0, 3.5, 18.39], [-3.5, 7.0, 18.39], [0.0, 0.0, 20.39], [5.37, 5.37, 20.39], [1.64, 1.64, 20.39], [1.64, 5.37, 20.39], [-1.64, 8.64, 20.39], [-0.08, 3.51, 22.34], [-3.57, 7.06, 22.27], [-0.14, 0.25, 24.4], [5.18, 5.63, 24.72], [1.54, 1.81, 24.22], [1.61, 5.05, 24.76], [-1.62, 8.4, 24.33], [-3.71, 7.22, 26.2], [0.01, 10.51, 6.63], [-0.0, 7.0, 8.37], [-1.64, 5.36, 8.33], [1.64, 8.64, 8.34], [-5.36, 5.36, 8.34], [5.36, 8.63, 8.32], [-0.0, 10.51, 10.4], [3.5, 7.01, 10.3], [0.0, 7.0, 12.37], [-1.64, 5.37, 12.37], [1.64, 8.64, 12.37], [1.64, 12.37, 12.37], [5.37, 8.64, 12.37], [-0.0, 10.51, 14.37], [3.5, 7.0, 14.37], [0.0, 7.0, 16.38], [-1.64, 5.37, 16.38], [1.64, 8.64, 16.38], [1.64, 12.37, 16.38], [5.37, 8.64, 16.38], [-0.0, 10.51, 18.39], [3.5, 7.0, 18.39], [0.0, 7.0, 20.39], [-1.64, 5.37, 20.39], [1.64, 8.64, 20.39], [1.64, 12.37, 20.39], [5.37, 8.64, 20.39], [-0.02, 10.52, 22.69], [3.61, 6.95, 22.28], [0.02, 6.75, 24.42], [-1.64, 5.16, 24.82], [1.72, 8.24, 24.15], [-5.46, 5.65, 24.26], [-1.8, 1.84, 24.32], [2.97, 10.38, 25.86], [3.49, 10.16, 47.13], [-0.03, 1.2, 45.94], [-3.37, 4.69, 45.96], [-3.53, 8.61, 45.61], [3.18, 8.77, 45.76], [-4.05, 6.57, 45.43], [1.29, 8.63, 45.08], [-1.6, 1.87, 45.16], [-3.41, 10.5, 45.14], [-0.15, 13.56, 45.05], [-1.73, 5.0, 44.98], [1.13, 5.19, 44.95], [3.47, 7.04, 44.68], [-1.99, 8.4, 44.52], [3.23, 10.38, 44.47], [1.52, 1.78, 44.92], [-1.8, 3.38, 43.68], [1.54, 6.8, 43.98], [-2.08, 10.3, 43.65], [-5.45, 6.74, 43.76], [1.81, 3.77, 43.94], [1.43, 9.93, 43.59], [-2.05, 6.54, 43.7], [5.2, 7.06, 43.75], [-0.31, 6.91, 42.79], [4.99, 5.23, 42.82], [0.06, 3.23, 42.82], [1.64, 11.93, 42.85], [-3.59, 10.0, 42.44], [-3.78, 7.11, 42.54], [4.81, 8.69, 42.46], [1.92, 8.46, 42.4], [0.01, 0.05, 42.39], [1.87, 5.26, 42.38], [-2.09, 4.93, 42.29], [-0.32, 10.09, 42.49], [-0.17, 12.09, 41.67], [-0.06, 5.07, 41.66], [0.1, 8.29, 41.31], [-3.89, 5.32, 41.31], [-0.38, 1.82, 41.33], [3.56, 4.83, 41.31], [3.37, 8.56, 40.95], [-3.67, 8.57, 40.97], [3.2, 6.57, 40.27], [1.36, 1.41, 40.27], [-1.65, 8.72, 40.27], [-3.49, 3.56, 40.27], [-0.23, 3.64, 40.16], [-0.06, 6.5, 40.16], [-1.58, 11.98, 40.16], [1.29, 12.17, 40.16], [-3.49, 6.75, 39.8], [5.18, 8.42, 39.8], [3.21, 3.39, 39.8], [1.54, 8.73, 39.8], [-1.89, 10.32, 38.87], [-5.4, 6.82, 38.87], [-1.9, 3.32, 38.88], [1.61, 6.82, 38.87], [1.86, 10.57, 38.87], [1.36, 3.07, 38.87], [4.86, 6.57, 38.87], [-1.65, 7.07, 38.88], [6.71, 6.89, 37.95], [-1.97, 5.22, 37.95], [0.01, 10.25, 37.95], [1.68, 4.91, 37.95], [3.45, 10.0, 37.59], [3.27, 7.14, 37.59], [-2.21, 8.67, 37.59], [-5.08, 8.48, 37.59], [0.01, 7.06, 37.48], [-5.15, 5.22, 37.48], [4.86, 4.91, 37.48], [-0.3, 3.07, 37.48], [-0.14, 5.07, 36.78], [-0.14, 12.07, 36.78], [0.11, 1.32, 36.43], [3.11, 5.32, 36.43], [-0.4, 8.82, 36.43], [-3.4, 4.82, 36.43], [-3.65, 8.57, 36.08], [3.36, 8.57, 36.08], [-3.8, 6.57, 35.37], [1.36, 8.41, 35.37], [-1.65, 1.72, 35.37], [3.52, 3.56, 35.37], [-0.23, 10.64, 35.26], [-0.06, 13.5, 35.26], [-1.58, 4.97, 35.26], [1.29, 5.16, 35.26], [3.51, 6.75, 34.91], [-1.83, 8.42, 34.9], [3.21, 10.39, 34.91], [1.54, 1.72, 34.91], [-1.89, 3.32, 33.98], [1.61, 6.82, 33.98], [-1.9, 10.32, 33.98], [-5.4, 6.82, 33.98], [1.86, 3.57, 33.98], [1.36, 10.07, 33.98], [-2.14, 6.57, 33.98], [5.36, 7.07, 33.98], [-0.3, 6.89, 33.05], [5.04, 5.22, 33.05], [0.01, 3.25, 33.05], [1.68, 11.92, 33.05], [-3.56, 10.0, 32.7], [-3.73, 7.14, 32.7], [4.79, 8.67, 32.7], [1.93, 8.48, 32.7], [0.01, 0.06, 32.59], [1.85, 5.22, 32.59], [-2.14, 4.91, 32.59], [-0.3, 10.08, 32.59], [-0.17, 12.08, 31.91], [-0.12, 5.08, 31.89], [0.11, 8.32, 31.53], [-3.88, 5.35, 31.52], [-0.35, 1.81, 31.53], [3.6, 4.81, 31.51], [3.39, 8.57, 31.15], [-3.69, 8.56, 31.17], [3.22, 6.59, 30.49], [1.35, 1.38, 30.51], [-1.68, 8.71, 30.53], [-3.48, 3.57, 30.33], [-0.18, 3.65, 30.41], [0.0, 6.51, 30.36], [-1.6, 11.95, 30.39], [1.28, 12.2, 30.47], [-3.45, 6.72, 30.05], [5.22, 8.44, 30.02], [3.15, 3.4, 30.04], [1.57, 8.72, 30.01], [-2.0, 10.26, 29.11], [-5.42, 6.85, 28.99], [-1.68, 3.42, 29.18], [1.67, 6.85, 29.08], [1.71, 10.7, 29.28], [1.42, 2.92, 28.91], [4.98, 6.58, 29.09], [-1.64, 7.07, 29.11], [-0.27, 13.61, 28.22], [-1.8, 5.25, 28.21], [-0.06, 10.26, 28.37], [1.74, 4.91, 27.96], [3.36, 7.15, 27.81], [-2.08, 8.61, 27.82], [-4.95, 8.42, 27.96], [0.2, 7.1, 27.61], [1.9, 12.04, 27.77], [-2.23, 11.78, 27.68], [-0.32, 3.16, 27.73], [-0.17, 5.01, 27.09], [-0.04, 11.89, 27.05], [3.26, 5.54, 26.77], [-0.41, 8.88, 26.81], [0.23, 10.4, 25.8]], "relaxed_positions_A": [[0.01, 3.5, 6.63], [-0.0, 14.01, 8.37], [5.36, 5.36, 8.33], [-5.37, 8.64, 8.34], [1.64, 5.36, 8.34], [-1.65, 8.63, 8.32], [-0.0, 3.5, 10.4], [-3.5, 7.01, 10.3], [0.0, 0.0, 12.37], [5.37, 5.37, 12.37], [1.64, 1.64, 12.37], [1.64, 5.37, 12.37], [-1.64, 8.64, 12.37], [0.0, 3.5, 14.37], [-3.5, 7.0, 14.37], [0.0, 0.0, 16.38], [5.37, 5.37, 16.38], [1.64, 1.64, 16.38], [1.64, 5.37, 16.38], [-1.64, 8.64, 16.38], [0.0, 3.5, 18.39], [-3.5, 7.0, 18.39], [0.0, 0.0, 20.39], [5.37, 5.37, 20.39], [1.64, 1.64, 20.39], [1.64, 5.37, 20.39], [-1.64, 8.64, 20.39], [-0.07, 3.52, 22.36], [-3.56, 7.04, 22.28], [-0.12, 0.25, 24.37], [5.19, 5.65, 24.67], [1.56, 1.8, 24.18], [1.66, 5.11, 24.66], [-1.63, 8.33, 24.3], [-3.7, 7.17, 26.26], [0.01, 10.51, 6.63], [-0.0, 7.0, 8.37], [-1.64, 5.36, 8.33], [1.64, 8.64, 8.34], [-5.36, 5.36, 8.34], [5.36, 8.63, 8.32], [-0.0, 10.51, 10.4], [3.5, 7.01, 10.3], [0.0, 7.0, 12.37], [-1.64, 5.37, 12.37], [1.64, 8.64, 12.37], [1.64, 12.37, 12.37], [5.37, 8.64, 12.37], [0.0, 10.51, 14.37], [3.5, 7.0, 14.37], [0.0, 7.0, 16.38], [-1.64, 5.37, 16.38], [1.64, 8.64, 16.38], [1.64, 12.37, 16.38], [5.37, 8.64, 16.38], [0.0, 10.51, 18.39], [3.5, 7.0, 18.39], [0.0, 7.0, 20.39], [-1.64, 5.37, 20.39], [1.64, 8.64, 20.39], [1.64, 12.37, 20.39], [5.37, 8.64, 20.39], [-0.11, 10.56, 22.86], [3.63, 6.94, 22.31], [0.03, 6.75, 24.4], [-1.59, 5.14, 24.79], [1.68, 8.28, 24.05], [-5.43, 5.66, 24.24], [-1.77, 1.84, 24.3], [2.94, 10.36, 25.9], [3.48, 10.17, 47.13], [-0.04, 1.2, 45.95], [-3.38, 4.69, 45.97], [-3.54, 8.61, 45.62], [3.18, 8.77, 45.76], [-4.06, 6.57, 45.44], [1.28, 8.63, 45.09], [-1.61, 1.87, 45.17], [-3.42, 10.5, 45.15], [-0.16, 13.57, 45.06], [-1.74, 5.01, 44.99], [1.12, 5.19, 44.96], [3.46, 7.04, 44.68], [-2.0, 8.4, 44.52], [3.22, 10.38, 44.48], [1.52, 1.78, 44.92], [-1.81, 3.38, 43.69], [1.54, 6.8, 43.99], [-2.08, 10.3, 43.65], [-5.45, 6.74, 43.76], [1.8, 3.77, 43.95], [1.42, 9.94, 43.59], [-2.06, 6.54, 43.7], [5.19, 7.07, 43.75], [-0.32, 6.91, 42.79], [4.99, 5.23, 42.83], [0.06, 3.23, 42.83], [1.63, 11.93, 42.86], [-3.59, 10.01, 42.45], [-3.79, 7.11, 42.54], [4.8, 8.69, 42.47], [1.91, 8.46, 42.41], [-0.0, 0.05, 42.39], [1.86, 5.26, 42.38], [-2.1, 4.93, 42.3], [-0.33, 10.1, 42.49], [-0.18, 12.1, 41.68], [-0.07, 5.08, 41.66], [0.09, 8.3, 41.31], [-3.9, 5.32, 41.31], [-0.39, 1.82, 41.33], [3.55, 4.84, 41.31], [3.36, 8.57, 40.95], [-3.67, 8.57, 40.97], [3.2, 6.58, 40.27], [1.35, 1.41, 40.27], [-1.65, 8.73, 40.27], [-3.5, 3.56, 40.27], [-0.24, 3.64, 40.16], [-0.06, 6.5, 40.16], [-1.58, 11.98, 40.16], [1.28, 12.17, 40.16], [-3.5, 6.75, 39.81], [5.17, 8.42, 39.8], [3.2, 3.39, 39.81], [1.53, 8.73, 39.8], [-1.9, 10.32, 38.88], [-5.4, 6.82, 38.88], [-1.9, 3.32, 38.88], [1.6, 6.82, 38.88], [1.85, 10.57, 38.88], [1.35, 3.07, 38.88], [4.86, 6.57, 38.88], [-1.65, 7.07, 38.88], [6.7, 6.89, 37.95], [-1.97, 5.23, 37.95], [0.0, 10.25, 37.95], [1.67, 4.92, 37.95], [3.44, 10.0, 37.6], [3.26, 7.14, 37.6], [-2.22, 8.67, 37.59], [-5.09, 8.48, 37.59], [0.01, 7.07, 37.49], [-5.16, 5.22, 37.49], [4.85, 4.92, 37.49], [-0.31, 3.07, 37.48], [-0.15, 5.07, 36.78], [-0.15, 12.07, 36.78], [0.1, 1.32, 36.43], [3.1, 5.32, 36.43], [-0.4, 8.82, 36.43], [-3.4, 4.82, 36.43], [-3.65, 8.57, 36.08], [3.35, 8.57, 36.08], [-3.81, 6.58, 35.38], [1.35, 8.42, 35.38], [-1.65, 1.72, 35.38], [3.51, 3.56, 35.38], [-0.24, 10.64, 35.27], [-0.06, 13.5, 35.27], [-1.58, 4.97, 35.27], [1.28, 5.17, 35.27], [3.5, 6.75, 34.91], [-1.83, 8.42, 34.91], [3.2, 10.39, 34.91], [1.53, 1.72, 34.91], [-1.9, 3.32, 33.98], [1.6, 6.82, 33.98], [-1.9, 10.33, 33.99], [-5.4, 6.82, 33.98], [1.85, 3.57, 33.98], [1.35, 10.07, 33.98], [-2.15, 6.57, 33.98], [5.35, 7.07, 33.99], [-0.3, 6.89, 33.06], [5.03, 5.23, 33.06], [0.0, 3.25, 33.06], [1.67, 11.92, 33.06], [-3.56, 10.0, 32.7], [-3.74, 7.14, 32.7], [4.78, 8.67, 32.7], [1.92, 8.48, 32.7], [0.01, 0.06, 32.59], [1.85, 5.22, 32.59], [-2.15, 4.92, 32.59], [-0.31, 10.08, 32.59], [-0.18, 12.08, 31.92], [-0.12, 5.08, 31.9], [0.1, 8.32, 31.54], [-3.88, 5.35, 31.55], [-0.37, 1.81, 31.55], [3.6, 4.82, 31.53], [3.38, 8.57, 31.17], [-3.7, 8.56, 31.19], [3.21, 6.59, 30.49], [1.34, 1.38, 30.5], [-1.68, 8.71, 30.53], [-3.49, 3.57, 30.34], [-0.19, 3.65, 30.41], [-0.0, 6.51, 30.35], [-1.6, 11.95, 30.39], [1.27, 12.2, 30.47], [-3.47, 6.72, 30.05], [5.21, 8.44, 30.02], [3.15, 3.4, 30.04], [1.56, 8.72, 30.01], [-2.01, 10.27, 29.14], [-5.43, 6.85, 29.01], [-1.7, 3.4, 29.19], [1.66, 6.85, 29.1], [1.71, 10.71, 29.3], [1.41, 2.92, 28.93], [4.97, 6.58, 29.1], [-1.66, 7.07, 29.14], [-0.28, 13.6, 28.21], [-1.81, 5.25, 28.21], [-0.06, 10.27, 28.38], [1.73, 4.91, 27.96], [3.35, 7.15, 27.8], [-2.09, 8.61, 27.83], [-4.96, 8.42, 27.95], [0.2, 7.1, 27.59], [1.91, 12.03, 27.77], [-2.23, 11.77, 27.67], [-0.34, 3.16, 27.73], [-0.19, 5.0, 27.12], [-0.05, 11.88, 27.08], [3.25, 5.52, 26.8], [-0.41, 8.89, 26.86], [0.18, 10.4, 25.77]], "largest_force_eV_per_A": 0.041}, "notes_on_the_results": {"warnings": ["K₂PdCl₄'s bare levels, and so the dipole, are those of its partly filled plane, and may be far from a real surface's. So may the line-up, where the crystals hardly bond.", "Sc₂O₃'s bare levels, and so the dipole, are those of its partly filled plane, and may be far from a real surface's. So may the line-up, where the crystals hardly bond.", "The joined cell has rearranged, moving an atom of K in K₂PdCl₄ by 3.4 Å, and another search could end elsewhere."]}, "run_times": ["structure search with the learned potential PET-MAD and D3 (230 atoms): 764 s on 16 vCPUs (AMD EPYC).", "r²SCAN+rVV10 potentials and edges of a bulk crystal in our DFT code, 2 runs (7 to 40 atoms): 6 to 10 s each on 16 vCPUs (Intel Xeon).", "HSE06 band edges of a bulk crystal in our DFT code (7 atoms): 6 s on 16 vCPUs (AMD EPYC).", "HSE06 band edges of a bulk crystal in our DFT code (40 atoms): 41 s on 60 vCPUs (AMD EPYC).", "r²SCAN+rVV10 relaxation of a slab in our DFT code, 5 runs (70 to 230 atoms): 67 to 931 s each on 16 vCPUs (Intel Xeon).", "r²SCAN+rVV10 single point of a slab in our DFT code, 5 runs (70 to 230 atoms): 40 to 329 s each on 16 vCPUs (Intel Xeon)."]}